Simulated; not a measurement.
{"formula": "Eu(NH3)2Cl2", "space_group": "C2/m", "property": "magnetic ground state among collinear orders", "method": {"name": "r²SCAN+rVV10", "program": "dft", "known_error": "On compounds whose moments are Eu's in our tests, it told rightly whether a magnet has a net moment or is an antiferromagnet in 40 of 65, gave a net moment to 25 of the 51 antiferromagnets, and gave moments to all 6 that have no magnetic order. Its competing phases and elements may have used any of our builds. Put on one zero, their energies agreed within 0.13 meV per atom in nine of ten, but about one magnetic run in fifty ended in another state."}, "notes": ["The moments are spins alone, and a site's is that within a sphere whose radius is about 0.4 of its atom's shortest bond.", "r²SCAN can make the volume of a compound of divalent Eu 5% too small.", "r²SCAN puts europium's filled 4f states too high, so the real gap may be much wider than r²SCAN's."], "caution": "Some of these results are doubtful; see the notes after them.", "values": {"magnetic_order": "ferromagnetic", "kind_of_order_is_decided_in_this_method": false, "net_moment_μB_per_formula_unit": 7.0, "magnetisation_T": 0.49, "site_moments_μB": {"Eu": 6.81}, "list_of_orders": [{"order": "parallel spins", "energy_meV_per_magnetic_atom": 0}, {"order": "spins opposed in none of the Eu–Eu pairs at 4.27 Å, none at 5.96 Å and all at 6.84 Å", "energy_meV_per_magnetic_atom": 0.1}, {"order": "spins opposed in none of the Eu–Eu pairs at 4.27 Å, all at 5.96 Å and none at 6.84 Å", "energy_meV_per_magnetic_atom": 0.1}, {"order": "spins opposed in none of the Eu–Eu pairs at 4.27 Å, all at 5.96 Å and all at 6.84 Å", "energy_meV_per_magnetic_atom": 0.1}, {"order": "spins opposed in all of the Eu–Eu pairs at 4.27 Å, half at 5.96 Å and half at 6.84 Å", "energy_meV_per_magnetic_atom": 3.8}]}, "structure": {"cell": {"a": 12.987, "b": 4.271, "c": 5.964, "beta": 94.34}, "sites": [["Eu", "2a", 0, 0, 0], ["N", "4i", 0.1394, 0, 0.3446], ["H", "4i", 0.2119, 0, 0.2899], ["H", "8j", 0.135, 0.1886, 0.448], ["Cl", "4i", 0.3924, 0, 0.2002]], "relaxed_in": "r²SCAN+rVV10", "starting_structure": "a guess, made by putting other elements into another crystal's structure, and relaxing or resizing it with learned potentials"}, "ground_state": {"method": "r²SCAN+rVV10", "program": "dft", "energy_above_hull_meV_per_atom": 0}, "notes_on_the_results": {"notes": ["By their coarse meshes of k-points, the list's energies can be several meV off.", "The crystal's relaxation began in space group P-1 with 11 atoms in the primitive cell, and ended within 0.03 Å of the higher symmetry of space group C2/m.", "The magnetic order is undecided, since the lowest states are too close to rank with confidence. One of them has opposed spins and no net moment, and the values are for another.", "This is the lowest state found from seven collinear starts. The list's distances and energies, per Eu, are from rougher runs with fewer k-points, on the structure relaxed from parallel spins. With the two compared states relaxed and with the full k-points, the best other state lies 0.1 meV per Eu higher. The gap depends on the order: in r²SCAN+rVV10 and on the same k-points, another state, with opposed spins and no net moment, has a gap that is 0.07 eV wider. The list leaves out further states, from +3.8 up."]}}